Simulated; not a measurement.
{"material": "P-6m2 GaSe(0001) on F-43m AlP(111)A", "family": "junctions of semiconductors and insulators", "design": {"substrate": "AlP", "film": "GaSe", "fit": 1}, "method": "One abrupt interface between two stoichiometric slabs in vacuum, at 0 K, with the film strained to the substrate. Indices are on the axes of each space group's standard setting. Each crystal was relaxed beforehand in r²SCAN+rVV10 in VASP. The learned potential PET-MAD ranked its faces and endings, and with D3 chose the arrangement, and but for magnetic metals and some other magnets set the film's thinning and inner displacements and each slab's far face, which DFT holds as they are. r²SCAN+rVV10 in our DFT code (PAW, 480 eV, dipole correction) relaxed up to 6 Å on each side of the interface, and the same atoms of each slab alone, for up to three pairs of endings. The values are those of the pair with the highest work of separation less the cost of its two cuts, which is the potential's less what the bare slabs gain in DFT. Band edges are those of the unstrained bulk crystals in HSE06, plus any spin–orbit shift from r²SCAN in VASP, lined up by the atoms' potentials in each slab's middle, and followed to the interface along any field there.", "check_against_measurements": {"summary": "The valence offsets were compared with published measurements on 103 pairs, whatever face was measured, and the conduction offsets on 40, many of them derived from measured gaps. They were 0.91 and 0.93 eV off (root mean square). Half of the valence offsets were within 0.38 eV, but 19 missed by over 1 eV, and the worst by 3.9 eV. Sorted afterwards, those with a face that is said to be made neutral by a partly filled plane, or with a warning of a field, did no better than predicting no change, and those with a gap of over 6 eV were about 1.2 eV off. The work and the dipole are unchecked. About a fifth of the library was added after this comparison: most of its magnets, ordered alloys and semimetals, every crystal of over 24 atoms, and those with Pr, Nd or a noble gas.", "properties": {"valence offset": {"bar": "missed, with a mean error in a change of 0.92 eV, against a bar of 0.35 and 1.76 for predicting no change", "least_change_taken_as_resolved": "0.95 eV"}, "conduction offset": {"bar": "missed, with a mean error in a change of 0.70 eV, against a bar of 0.35 and 1.42 for predicting no change", "least_change_taken_as_resolved": "0.95 eV"}}}, "known_limit": "Our DFT code often warns that a k-mesh, which is shifted off Γ, lacks the crystal's symmetry. For 107 bulk crystals with that warning, the HSE06 gaps were within 0.1 eV of VASP's. Its effect on the slabs is untested.", "warnings": ["Nothing tests how far the two crystals would react in time, or whether this interface could be grown. Other faces, endings or oxygen contents can give very different values."], "caution": "Some of these results are doubtful; see the notes after them.", "substrate": {"formula": "AlP", "space_group": "F-43m", "lattice_lengths_A": [5.464, 5.464, 5.464], "face": "(111)A", "cells_in_the_ending": 4, "outer_planes_before_relaxing": "Al₃, P₄ at 0.8 Å", "on_the_relaxed_bare_face": "each element's outermost atom lies at a depth of 0.0 Å for Al and 0.1 Å for P", "hse06_gap_eV": 2.27, "r2scan_rvv10_gap_without_spin_orbit_coupling_eV": 1.86, "spin_orbit_coupling_included": false, "bare_ionisation_energy_eV": 5.39, "bare_electron_affinity_eV": 3.12}, "film": {"formula": "GaSe", "space_group": "P-6m2", "lattice_lengths_A": [3.76, 3.76, 16.028], "face": "(0001)", "cells_in_the_ending": 1, "outer_planes_before_relaxing": "Se, Ga at 1.2 Å", "on_the_relaxed_bare_face": "each element's outermost atom lies at a depth of 0.0 Å for Se and 1.1 Å for Ga", "note": "The lattice lengths are the unstrained crystal's, and the bare levels the strained film's.", "hse06_gap_eV": 1.78, "r2scan_rvv10_gap_without_spin_orbit_coupling_eV": 1.39, "spin_orbit_coupling_included": true, "bare_ionisation_energy_eV": 5.49, "bare_electron_affinity_eV": 3.71}, "fit": "4 cells of GaSe(0001) on 4 of AlP(111)A, with [11-20] along [10-1], in 51.7 Å² and 120 atoms; the film is strained by +2.8% and +2.8% in the plane and −1.6% along its normal", "values": {"valence_offset_eV": -0.7, "conduction_offset_eV": -1.19, "work_of_separation_J_per_m2": 0.44, "shortest_distance_across_A": 2.78, "interface_dipole_eV": -0.59, "alignment": "staggered (type II), with the lower conduction edge in GaSe and the higher valence edge in AlP"}, "standard_errors": {}, "definitions": {"valence_offset_eV": "The film's valence edge less the substrate's.", "conduction_offset_eV": "The film's conduction edge less the substrate's.", "work_of_separation_J_per_m2": "The energy to part the interface into two relaxed slabs, with the film still strained.", "shortest_distance_across_A": "The shortest distance between an atom of the substrate and one of the film.", "interface_dipole_eV": "How far joining raises the film's levels against the substrate's, from where a common vacuum level puts them."}, "search": ["the learned potential PET-MAD, with D3's dispersion, relaxed 64 placings of 4 pairs of endings, and has a work of separation of 0.50 J/m² for this one", "AlP(111)A is made neutral by a partly filled outer plane, and ends, before relaxing and in 4 cells of its face, in Al₃, P₄ at 0.8 Å", "GaSe ends, before relaxing and in one cell of its face, in Se, Ga at 1.2 Å"], "other_endings": ["in the same DFT with GaSe ending in another arrangement of the same planes, which ranks 0.00 J/m² behind: valence offset −0.70 eV, conduction offset −1.18 eV, dipole −0.60 eV and work of separation 0.44 J/m², with a bare ionisation energy of 5.48 eV for GaSe and Se–Al nearest across (its joined cell's furthest atom, of Al, moved 0.52 Å)", "in the same DFT with AlP ending in P, Al₄ at 2.4 Å and GaSe ending in another arrangement of the same planes, which ranks 0.44 J/m² behind: valence offset +1.13 eV, conduction offset +0.64 eV, dipole +0.06 eV and work of separation 0.20 J/m², with a bare ionisation energy of 6.55 eV for AlP, a bare ionisation energy of 5.48 eV for GaSe and Se–P nearest across (its joined cell's furthest atom, of Se, moved 1.43 Å; less sure, for states deep in a bare slab's gap, a rearranged joined cell and a rearranged bare slab)", "another pair of endings ties with the first, in this ranking or in the potential's alone, so its values could have come first"], "bonding": "shortest distance across 2.78 Å (Se–Al, the film's atom first); contacts within 1.17 times their covalent radii and 0.7 Å of both atoms' shortest: Se–Al 5.8 per nm² at 2.78 Å", "structure": {"cell_A": [[7.727, 0.0, 0.0], [3.863, 6.692, 0.0], [0.0, 0.0, 64.8]], "symbols": "Al P P P P Al Al Al Al P P P P Al Al Al Al P P P P Al Al Al Al P P P P Al Al Al Al P P P P Al Al Al Al P P P P Al Al Al Al P P P P Al Al Al Se Ga Ga Se Se Ga Ga Se Se Ga Ga Se Se Ga Ga Se Se Ga Ga Se Se Ga Ga Se Se Ga Ga Se Se Ga Ga Se Se Ga Ga Se Se Ga Ga Se Se Ga Ga Se Se Ga Ga Se Se Ga Ga Se Se Ga Ga Se Se Ga Ga Se Se Ga Ga Se", "substrate_atoms": 56, "positions_from_the_learned_potential_A": [[1.93, 1.12, 6.8], [3.77, 2.18, 7.7], [5.79, 5.69, 7.7], [7.82, 2.18, 7.7], [9.66, 5.58, 7.53], [11.45, 6.61, 8.58], [9.66, 3.51, 8.58], [7.87, 6.61, 8.58], [5.79, 3.35, 8.22], [5.8, 3.35, 10.69], [7.73, 6.69, 10.92], [9.66, 3.35, 10.92], [11.58, 6.69, 10.92], [1.93, 1.12, 11.64], [3.86, 4.46, 11.64], [5.8, 1.12, 11.64], [7.73, 4.46, 11.64], [7.73, 4.46, 14.01], [5.8, 1.12, 14.01], [3.86, 4.46, 14.01], [1.93, 1.12, 14.01], [3.86, 2.23, 14.8], [5.8, 5.58, 14.8], [7.73, 2.23, 14.8], [9.66, 5.58, 14.8], [9.66, 5.58, 17.16], [7.73, 2.23, 17.16], [5.8, 5.58, 17.16], [3.86, 2.23, 17.16], [5.8, 3.35, 17.95], [7.73, 6.69, 17.95], [1.93, 3.35, 17.95], [3.86, 6.69, 17.95], [0.0, 0.0, 20.32], [1.93, 3.35, 20.32], [7.73, 6.69, 20.32], [5.8, 3.35, 20.32], [7.73, 4.46, 21.1], [5.8, 1.12, 21.1], [3.86, 4.46, 21.1], [1.93, 1.12, 21.1], [1.92, 1.11, 23.45], [3.87, 4.47, 23.45], [5.81, 1.11, 23.45], [7.73, 4.46, 23.45], [9.66, 5.57, 24.29], [7.73, 2.23, 24.29], [5.8, 5.57, 24.3], [3.86, 2.23, 24.19], [3.86, 2.22, 26.59], [5.63, 5.67, 26.64], [7.73, 2.03, 26.64], [9.83, 5.66, 26.64], [9.54, 3.41, 26.95], [7.73, 6.55, 26.95], [5.91, 3.41, 26.95], [7.72, 2.22, 58.0], [3.86, 6.68, 56.88], [3.86, 6.69, 54.43], [7.72, 2.22, 53.32], [3.86, 6.68, 50.09], [1.93, 1.11, 48.98], [1.93, 1.11, 46.54], [3.86, 6.68, 45.43], [7.72, 2.22, 42.21], [3.86, 6.68, 41.09], [3.86, 6.68, 38.65], [7.72, 2.22, 37.54], [3.86, 6.68, 34.31], [1.92, 1.1, 33.2], [1.86, 1.06, 30.75], [3.87, 6.68, 29.53], [3.86, 2.22, 58.0], [7.72, 6.68, 56.88], [7.73, 6.69, 54.43], [3.86, 2.22, 53.32], [7.72, 6.68, 50.09], [5.79, 1.11, 48.98], [5.79, 1.11, 46.54], [7.72, 6.68, 45.43], [3.86, 2.22, 42.21], [7.72, 6.68, 41.09], [7.72, 6.68, 38.65], [3.86, 2.22, 37.54], [7.72, 6.68, 34.31], [5.8, 1.1, 33.2], [5.87, 1.07, 30.75], [7.73, 6.69, 29.68], [5.79, 5.57, 58.0], [5.79, 3.34, 56.88], [5.79, 3.34, 54.43], [5.79, 5.57, 53.32], [5.79, 3.34, 50.09], [7.72, 4.45, 48.98], [7.72, 4.45, 46.54], [5.79, 3.34, 45.43], [5.79, 5.57, 42.21], [5.79, 3.34, 41.09], [5.79, 3.34, 38.65], [5.79, 5.57, 37.54], [5.79, 3.34, 34.31], [7.72, 4.45, 33.22], [7.73, 4.45, 30.77], [5.79, 3.34, 29.68], [9.66, 5.57, 58.0], [1.93, 3.34, 56.88], [1.93, 3.34, 54.43], [9.66, 5.57, 53.32], [1.93, 3.34, 50.09], [3.86, 4.45, 48.98], [3.86, 4.45, 46.54], [1.93, 3.34, 45.43], [9.66, 5.57, 42.21], [1.93, 3.34, 41.09], [1.93, 3.34, 38.65], [9.66, 5.57, 37.54], [1.93, 3.34, 34.31], [3.86, 4.46, 33.21], [3.86, 4.53, 30.76], [1.94, 3.34, 29.68]], "relaxed_positions_A": [[1.93, 1.12, 6.8], [3.77, 2.18, 7.7], [5.79, 5.69, 7.7], [7.82, 2.18, 7.7], [9.66, 5.58, 7.53], [11.45, 6.61, 8.58], [9.66, 3.51, 8.58], [7.87, 6.61, 8.58], [5.79, 3.35, 8.22], [5.8, 3.35, 10.69], [7.73, 6.69, 10.92], [9.66, 3.35, 10.92], [11.58, 6.69, 10.92], [1.93, 1.12, 11.64], [3.86, 4.46, 11.64], [5.8, 1.12, 11.64], [7.73, 4.46, 11.64], [7.73, 4.46, 14.01], [5.8, 1.12, 14.01], [3.86, 4.46, 14.01], [1.93, 1.12, 14.01], [3.86, 2.23, 14.8], [5.8, 5.58, 14.8], [7.73, 2.23, 14.8], [9.66, 5.58, 14.8], [9.66, 5.58, 17.16], [7.73, 2.23, 17.16], [5.8, 5.58, 17.16], [3.86, 2.23, 17.16], [5.8, 3.35, 17.95], [7.73, 6.69, 17.95], [1.93, 3.35, 17.95], [3.86, 6.69, 17.95], [0.0, 0.0, 20.32], [1.93, 3.35, 20.32], [7.73, 6.69, 20.32], [5.8, 3.35, 20.32], [7.73, 4.46, 21.1], [5.8, 1.12, 21.1], [3.86, 4.46, 21.1], [1.93, 1.12, 21.1], [1.92, 1.11, 23.47], [3.86, 4.47, 23.47], [5.8, 1.11, 23.47], [7.73, 4.46, 23.48], [9.67, 5.58, 24.31], [7.73, 2.22, 24.31], [5.79, 5.58, 24.31], [3.86, 2.23, 24.21], [3.86, 2.23, 26.61], [5.61, 5.68, 26.68], [7.73, 2.02, 26.68], [9.84, 5.68, 26.68], [9.54, 3.42, 26.91], [7.73, 6.55, 26.91], [5.92, 3.42, 26.91], [7.73, 2.22, 57.97], [3.86, 6.68, 56.86], [3.86, 6.69, 54.41], [7.73, 2.23, 53.29], [3.86, 6.68, 50.07], [1.93, 1.11, 48.95], [1.93, 1.11, 46.52], [3.86, 6.69, 45.41], [7.73, 2.22, 42.19], [3.86, 6.68, 41.07], [3.86, 6.69, 38.63], [7.73, 2.23, 37.51], [3.86, 6.68, 34.29], [1.93, 1.11, 33.18], [1.85, 1.06, 30.73], [3.86, 6.68, 29.49], [3.86, 2.22, 57.97], [7.72, 6.68, 56.86], [7.73, 6.69, 54.41], [3.86, 2.23, 53.29], [7.73, 6.68, 50.07], [5.8, 1.11, 48.95], [5.8, 1.11, 46.52], [7.73, 6.69, 45.41], [3.86, 2.22, 42.19], [7.73, 6.68, 41.07], [7.73, 6.69, 38.63], [3.86, 2.23, 37.51], [7.73, 6.68, 34.29], [5.8, 1.11, 33.18], [5.87, 1.06, 30.73], [7.73, 6.69, 29.68], [5.79, 5.57, 57.97], [5.79, 3.34, 56.86], [5.8, 3.34, 54.41], [5.8, 5.57, 53.29], [5.8, 3.34, 50.07], [7.73, 4.45, 48.95], [7.73, 4.45, 46.52], [5.8, 3.34, 45.41], [5.8, 5.57, 42.19], [5.8, 3.34, 41.07], [5.8, 3.34, 38.63], [5.8, 5.57, 37.51], [5.8, 3.34, 34.29], [7.73, 4.45, 33.2], [7.73, 4.45, 30.76], [5.79, 3.34, 29.68], [9.66, 5.57, 57.97], [1.93, 3.34, 56.86], [1.93, 3.34, 54.41], [9.66, 5.57, 53.29], [1.93, 3.34, 50.07], [3.86, 4.45, 48.95], [3.86, 4.45, 46.52], [1.93, 3.34, 45.41], [9.66, 5.57, 42.19], [1.93, 3.34, 41.07], [1.93, 3.34, 38.63], [9.66, 5.57, 37.51], [1.93, 3.34, 34.29], [3.86, 4.46, 33.18], [3.86, 4.55, 30.73], [1.93, 3.34, 29.68]], "largest_force_eV_per_A": 0.038}, "notes_on_the_results": {"warnings": ["AlP's bare levels, and so the dipole, are those of its partly filled plane, and may be far from a real surface's. So may the line-up, where the crystals hardly bond."]}, "run_times": ["structure search with the learned potential PET-MAD and D3 (120 atoms): 292 s on 16 vCPUs (AMD EPYC).", "r²SCAN+rVV10 potentials and edges of a bulk crystal in our DFT code, 2 runs (2 to 8 atoms): 5 to 12 s each on 16 vCPUs (AMD EPYC).", "HSE06 band edges of a bulk crystal in our DFT code, 2 runs (2 to 8 atoms): 4 to 9 s each on 16 vCPUs (AMD EPYC).", "r²SCAN+rVV10 relaxation of a slab in our DFT code, 7 runs (56 to 120 atoms): 50 to 1,957 s each on 16 vCPUs (AMD EPYC, Intel Xeon).", "r²SCAN+rVV10 single point of a slab in our DFT code, 7 runs (56 to 120 atoms): 16 to 846 s each on 16 vCPUs (AMD EPYC, Intel Xeon)."]}